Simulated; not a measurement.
{"material": "P2₁/m MoTe₂(001) on F-43m AlP(110)", "family": "metals on semiconductors and insulators", "design": {"substrate": "AlP", "film": "MoTe2 P2_1/m", "fit": 1}, "method": "One abrupt interface between two stoichiometric slabs in vacuum, at 0 K, with the film strained to the substrate. Indices are on the axes of each space group's standard setting. Each crystal was relaxed beforehand in r²SCAN+rVV10 in VASP. The learned potential PET-MAD ranked its faces and endings, and with D3 chose the arrangement, and but for magnetic metals and some other magnets set the film's thinning and inner displacements and each slab's far face, which DFT holds as they are. r²SCAN+rVV10 in our DFT code (PAW, 480 eV, dipole correction) relaxed up to 6 Å on each side of the interface, and the same atoms of each slab alone, for up to three pairs of endings. The values are those of the pair with the highest work of separation less the cost of its two cuts, which is the potential's less what the bare slabs gain in DFT. Band edges are those of the unstrained bulk crystals in HSE06, plus any spin–orbit shift from r²SCAN in VASP, lined up by the atoms' potentials in each slab's middle, and followed to the interface along any field there.", "check_against_measurements": {"summary": "The barriers were compared with published measurements on 249 pairs, whatever face was measured and with a pair's two barriers related by its measured gap, and were 0.45 eV off for electrons and 0.53 for holes (root mean square), with the largest misses on wide gaps. Their differences between two substrates under one metal beat predicting none, though for electrons only narrowly without the gaps of over 5 eV, but those between two metals on one substrate didn't: they were 0.44 eV off against 0.38, though 70% of those measured at 0.2 eV or more had the right sign. The works were compared with those of 62 pairs, mostly from liquid drops on ceramics or glass and then raised by 28% (the median by which the solid metals' calculated surface energies exceed their liquids' measured surface tensions), and were 0.76 J/m² too high on average, most of all on nitrides, SiC and diamond, and their differences were worse than predicting none (1.04 against 0.54 J/m²). The dipole is unchecked. Where two metals' barriers were calculated to differ by 0.65 eV or more, the measured difference was typically a third of that, so a ranking of metals is the calculation's, and may not hold in real contacts. The 25 electron barriers that were calculated at 0.6 eV or less, with 1.5 eV or more for holes, were 0.5 eV too low on average. About a fifth of the library was added after this comparison: most of its magnets, ordered alloys and semimetals, every crystal of over 24 atoms, and those with Pr, Nd or a noble gas. Eleven electron barriers with those metals, seven of them Cr's, were then 0.77 eV off, or 0.43 without Cr on BN, which was 2.2 eV too low. Three more were stopped unfinished.", "properties": {"electron barrier": {"bar": "missed, with an error in a change of substrate of 0.63 eV, against a bar of 0.40 and 1.31 for predicting no change", "least_change_taken_as_resolved": "0.65 eV"}, "hole barrier": {"bar": "missed, with an error in a change of substrate of 0.80 eV, against a bar of 0.40 and 1.71 for predicting no change", "least_change_taken_as_resolved": "0.8 eV"}}, "failed": {"a barrier's change between two metals on one substrate": "an error of 0.44 eV, against a bar of 0.40 and 0.38 for predicting no change", "work of separation": "an error in a change of 1.04 J/m², against a bar of 0.45 and 0.54 for predicting no change"}}, "known_limit": "Against measurements of liquid metals on crystals with a gap, this method's works of separation did worse than predicting no change. They are those of ideal, clean faces, and can be many times the measured ones, above all on diamond, SiC and nitrides. Our DFT code often warns that a k-mesh, which is shifted off Γ, lacks the crystal's symmetry. For 107 bulk crystals with that warning, the HSE06 gaps were within 0.1 eV of VASP's. Its effect on the slabs is untested.", "warnings": ["Nothing tests how far the two crystals would react in time, or whether this interface could be grown. Other faces, endings or oxygen contents can give very different values."], "caution": "Some of these results are doubtful; see the notes after them.", "substrate": {"formula": "AlP", "space_group": "F-43m", "lattice_lengths_A": [5.464, 5.464, 5.464], "face": "(110)", "cells_in_the_ending": 1, "outer_planes_before_relaxing": "AlP, AlP at 1.9 Å", "on_the_relaxed_bare_face": "each element's outermost atom lies at a depth of 0.0 Å for P and 0.6 Å for Al", "hse06_gap_eV": 2.27, "r2scan_rvv10_gap_without_spin_orbit_coupling_eV": 1.86, "spin_orbit_coupling_included": false, "bare_ionisation_energy_eV": 6.28, "bare_electron_affinity_eV": 4.02}, "film": {"formula": "MoTe2", "space_group": "P2_1/m", "lattice_lengths_A": [6.331, 3.497, 14.167], "face": "(001)", "cells_in_the_ending": 1, "outer_planes_before_relaxing": "Te, Te at 0.6 Å, Mo₂ at 2.1 Å", "on_the_relaxed_bare_face": "each element's outermost atom lies at a depth of 0.0 Å for Te and 2.0 Å for Mo", "note": "The lattice lengths are the unstrained crystal's, and the bare levels the strained film's.", "bare_work_function_eV": 4.53}, "fit": "6 cells of MoTe₂(001) on 6 of AlP(110), with [010] along [1-1-2], in 126.6 Å² and 192 atoms; the film is strained by −0.4% and −4.3% in the plane and +3.7% along its normal", "values": {"electron_barrier_eV": 0.63, "hole_barrier_eV": 1.63, "work_of_separation_J_per_m2": 0.25, "shortest_distance_across_A": 3.52, "interface_dipole_eV": -0.12}, "standard_errors": {}, "definitions": {"electron_barrier_eV": "The substrate's conduction edge less the Fermi level.", "hole_barrier_eV": "The Fermi level less the substrate's valence edge.", "work_of_separation_J_per_m2": "The energy to part the interface into two relaxed slabs, with the film still strained.", "shortest_distance_across_A": "The shortest distance between an atom of the substrate and one of the film.", "interface_dipole_eV": "How far joining raises the film's levels against the substrate's, from where a common vacuum level puts them."}, "search": ["the learned potential PET-MAD, with D3's dispersion, relaxed 64 placings of 2 pairs of endings, and has a work of separation of 0.28 J/m² for this one", "AlP ends, before relaxing and in one cell of its face, in AlP, AlP at 1.9 Å", "MoTe₂ ends, before relaxing and in one cell of its face, in Te, Te at 0.6 Å, Mo₂ at 2.1 Å"], "other_endings": ["in the same DFT with MoTe₂ ending in another arrangement of the same planes, which ranks 0.00 J/m² behind: electron barrier 0.63 eV, hole barrier 1.63 eV, dipole −0.12 eV and work of separation 0.25 J/m², with a bare work function of 4.53 eV for MoTe₂ and Te–P nearest across (its joined cell's furthest atom, of Al, moved 0.56 Å)", "another pair of endings ties with the first, in this ranking or in the potential's alone, so its values could have come first"], "bonding": "shortest distance across 3.52 Å (Te–P, the film's atom first); contacts within 1.17 times their covalent radii and 0.7 Å of both atoms' shortest: none", "structure": {"cell_A": [[3.863, 5.464, 0.0], [-15.453, 10.927, 0.0], [0.0, 0.0, 46.08]], "symbols": "Al P Al P Al P Al P Al P Al P Al P Al P Al P Al P Al P Al P Al P Al P Al P Al P Al P Al P Al P Al P Al P Al P Al P Al P Al P Al P Al P Al P Al P Al P Al P Al P Al P Al P Al P Al P Al P Al P Al P Al P Al P Al P Al P Al P Al P Al P Al P Al P Al P Al P Al P Al P Al P Al P Al P Al P Al P Al P Al P Al P Te Te Mo Mo Te Te Te Te Mo Mo Te Te Te Te Mo Mo Te Te Te Te Mo Mo Te Te Te Te Mo Mo Te Te Te Te Mo Mo Te Te Te Te Mo Mo Te Te Te Te Mo Mo Te Te Te Te Mo Mo Te Te Te Te Mo Mo Te Te Te Te Mo Mo Te Te Te Te Mo Mo Te Te", "substrate_atoms": 120, "positions_from_the_learned_potential_A": [[-9.66, 13.25, 7.59], [-11.6, 12.15, 6.98], [-11.59, 10.93, 9.01], [-9.66, 15.03, 9.1], [-9.66, 13.64, 11.04], [-11.59, 12.27, 11.0], [-11.59, 10.93, 12.95], [-9.66, 15.02, 12.95], [-9.66, 13.66, 14.88], [-11.59, 12.29, 14.88], [-11.59, 10.93, 16.81], [-13.52, 9.56, 16.81], [-9.66, 13.66, 18.74], [-11.59, 12.29, 18.74], [-11.59, 10.92, 20.65], [-9.66, 15.01, 20.69], [-9.66, 13.67, 22.67], [-11.59, 12.29, 22.6], [-11.58, 10.53, 24.12], [-9.67, 14.91, 24.69], [-5.8, 7.79, 7.59], [-7.73, 6.69, 6.98], [-7.73, 5.47, 9.01], [-5.8, 9.56, 9.1], [-5.79, 8.18, 11.04], [-7.73, 6.81, 11.0], [-3.86, 10.93, 12.95], [-5.8, 9.56, 12.95], [-5.8, 8.2, 14.88], [-7.73, 6.83, 14.88], [-3.86, 10.93, 16.81], [-5.8, 9.56, 16.81], [-5.8, 8.2, 18.74], [-7.73, 6.83, 18.74], [-3.86, 10.91, 20.64], [-5.8, 9.55, 20.68], [-5.8, 8.21, 22.66], [-7.73, 6.83, 22.58], [-3.87, 10.53, 24.09], [-5.8, 9.43, 24.68], [-9.66, 7.79, 7.59], [-7.73, 12.15, 6.98], [-7.73, 10.93, 9.01], [-9.66, 9.56, 9.1], [-9.66, 8.18, 11.04], [-7.73, 12.27, 11.0], [-7.73, 10.93, 12.95], [-9.66, 9.56, 12.95], [-9.66, 8.2, 14.88], [-7.73, 12.29, 14.88], [-7.73, 10.93, 16.81], [-9.66, 9.56, 16.81], [-9.66, 8.2, 18.74], [-7.73, 12.29, 18.74], [-7.73, 10.92, 20.65], [-9.66, 9.54, 20.69], [-9.66, 8.19, 22.66], [-7.74, 12.3, 22.59], [-7.74, 10.53, 24.1], [-9.65, 9.39, 24.68], [-1.94, 7.79, 7.59], [-3.87, 6.69, 6.98], [-3.86, 5.47, 9.01], [-1.93, 9.56, 9.1], [-1.93, 8.18, 11.04], [-3.86, 6.81, 11.0], [-3.86, 5.46, 12.95], [-5.8, 4.1, 12.95], [-1.93, 8.2, 14.88], [-3.86, 6.83, 14.88], [-3.86, 5.46, 16.81], [-5.8, 4.1, 16.81], [-1.93, 8.2, 18.74], [-3.86, 6.83, 18.74], [-3.86, 5.45, 20.64], [-1.93, 9.54, 20.69], [-1.93, 8.2, 22.67], [-3.87, 6.85, 22.58], [-3.89, 5.09, 24.08], [-1.94, 9.43, 24.69], [-13.53, 13.25, 7.59], [-0.0, 1.22, 6.98], [-0.0, 0.0, 9.01], [1.93, 4.1, 9.1], [-13.52, 13.64, 11.04], [0.0, 1.34, 11.0], [0.0, 0.0, 12.95], [1.93, 4.1, 12.95], [1.93, 2.73, 14.88], [0.0, 1.37, 14.88], [0.0, 0.0, 16.81], [1.93, 4.1, 16.81], [1.93, 2.73, 18.74], [-0.0, 1.37, 18.74], [-11.59, 16.38, 20.65], [1.93, 4.07, 20.69], [-13.52, 13.66, 22.67], [-0.01, 1.38, 22.6], [-11.61, 16.0, 24.11], [1.92, 3.94, 24.7], [-1.94, 2.33, 7.59], [-0.0, 6.69, 6.98], [-0.0, 5.47, 9.01], [-1.93, 4.1, 9.1], [-1.93, 2.72, 11.04], [0.0, 6.81, 11.0], [-0.0, 5.46, 12.95], [-1.93, 4.1, 12.95], [-1.93, 2.73, 14.88], [0.0, 6.83, 14.88], [-0.0, 5.46, 16.81], [-1.93, 4.1, 16.81], [-1.93, 2.73, 18.74], [0.0, 6.83, 18.74], [0.0, 5.45, 20.65], [-1.93, 4.08, 20.69], [-1.94, 2.75, 22.67], [-0.0, 6.84, 22.59], [-0.01, 5.07, 24.1], [-1.96, 3.99, 24.68], [-14.12, 12.58, 39.1], [-2.22, 2.11, 38.54], [-14.52, 10.81, 37.12], [0.03, 2.57, 36.92], [-12.27, 11.27, 35.52], [-0.36, 0.8, 34.93], [-12.71, 9.52, 31.91], [1.13, 1.8, 31.35], [-12.33, 11.31, 29.94], [-1.12, 1.33, 29.77], [-14.58, 10.84, 28.33], [-0.66, 3.07, 27.79], [-8.97, 8.94, 39.1], [-12.52, 9.4, 38.54], [-9.37, 7.17, 37.12], [-10.27, 9.85, 36.92], [-7.12, 7.63, 35.52], [-10.67, 8.09, 34.93], [-7.58, 5.9, 31.9], [-9.17, 9.06, 31.31], [-7.17, 7.65, 29.9], [-11.43, 8.62, 29.71], [-9.42, 7.2, 28.28], [-11.07, 10.41, 27.75], [-3.82, 5.29, 39.1], [-7.37, 5.75, 38.54], [-4.22, 3.53, 37.12], [-5.12, 6.21, 36.92], [-1.97, 3.99, 35.52], [-5.52, 4.44, 34.93], [-2.43, 2.27, 31.93], [-4.02, 5.44, 31.33], [-2.01, 4.02, 29.94], [-6.26, 4.98, 29.73], [-4.25, 3.56, 28.32], [-5.86, 6.73, 27.72], [-12.19, 15.31, 39.1], [-0.29, 4.84, 38.54], [-12.59, 13.54, 37.12], [1.96, 5.3, 36.92], [-10.34, 14.0, 35.52], [1.57, 3.53, 34.93], [-10.78, 12.27, 31.92], [3.08, 4.52, 31.35], [-10.38, 14.03, 29.92], [0.83, 4.08, 29.77], [-12.64, 13.58, 28.34], [1.2, 5.85, 27.77], [-7.04, 11.67, 39.1], [-10.59, 12.13, 38.54], [-7.44, 9.9, 37.12], [-8.34, 12.58, 36.92], [-5.19, 10.36, 35.52], [-8.74, 10.82, 34.93], [-5.65, 8.63, 31.89], [-7.24, 11.8, 31.31], [-5.24, 10.39, 29.91], [-9.5, 11.34, 29.73], [-7.5, 9.93, 28.3], [-9.08, 13.08, 27.74], [-1.89, 8.03, 39.1], [-5.44, 8.49, 38.54], [-2.29, 6.26, 37.12], [-3.19, 8.94, 36.92], [-0.04, 6.72, 35.52], [-3.58, 7.18, 34.93], [-0.5, 5.0, 31.93], [-2.1, 8.17, 31.33], [-0.09, 6.76, 29.95], [-4.35, 7.7, 29.72], [-2.32, 6.29, 28.31], [-3.92, 9.47, 27.76]], "relaxed_positions_A": [[-9.66, 13.25, 7.59], [-11.6, 12.15, 6.98], [-11.59, 10.93, 9.01], [-9.66, 15.03, 9.1], [-9.66, 13.64, 11.04], [-11.59, 12.27, 11.0], [-11.59, 10.93, 12.95], [-9.66, 15.02, 12.95], [-9.66, 13.66, 14.88], [-11.59, 12.29, 14.88], [-11.59, 10.93, 16.81], [-13.52, 9.56, 16.81], [-9.66, 13.66, 18.74], [-11.59, 12.29, 18.74], [-11.59, 10.92, 20.66], [-9.66, 15.01, 20.69], [-9.65, 13.68, 22.68], [-11.58, 12.3, 22.6], [-11.58, 10.56, 24.14], [-9.66, 14.91, 24.69], [-5.8, 7.79, 7.59], [-7.73, 6.69, 6.98], [-7.73, 5.47, 9.01], [-5.8, 9.56, 9.1], [-5.79, 8.18, 11.04], [-7.73, 6.81, 11.0], [-3.86, 10.93, 12.95], [-5.8, 9.56, 12.95], [-5.8, 8.2, 14.88], [-7.73, 6.83, 14.88], [-3.86, 10.93, 16.81], [-5.8, 9.56, 16.81], [-5.8, 8.2, 18.74], [-7.73, 6.83, 18.74], [-3.86, 10.91, 20.65], [-5.8, 9.55, 20.68], [-5.8, 8.21, 22.67], [-7.72, 6.83, 22.59], [-3.86, 10.54, 24.12], [-5.8, 9.42, 24.7], [-9.66, 7.79, 7.59], [-7.73, 12.15, 6.98], [-7.73, 10.93, 9.01], [-9.66, 9.56, 9.1], [-9.66, 8.18, 11.04], [-7.73, 12.27, 11.0], [-7.73, 10.93, 12.95], [-9.66, 9.56, 12.95], [-9.66, 8.2, 14.88], [-7.73, 12.29, 14.88], [-7.73, 10.93, 16.81], [-9.66, 9.56, 16.81], [-9.66, 8.2, 18.74], [-7.73, 12.29, 18.74], [-7.73, 10.92, 20.66], [-9.66, 9.54, 20.69], [-9.65, 8.2, 22.67], [-7.73, 12.3, 22.61], [-7.73, 10.55, 24.14], [-9.65, 9.4, 24.69], [-1.94, 7.79, 7.59], [-3.87, 6.69, 6.98], [-3.86, 5.47, 9.01], [-1.93, 9.56, 9.1], [-1.93, 8.18, 11.04], [-3.86, 6.81, 11.0], [-3.86, 5.46, 12.95], [-5.8, 4.1, 12.95], [-1.93, 8.2, 14.88], [-3.86, 6.83, 14.88], [-3.86, 5.46, 16.81], [-5.8, 4.1, 16.81], [-1.93, 8.2, 18.74], [-3.86, 6.83, 18.74], [-3.86, 5.46, 20.66], [-1.93, 9.54, 20.69], [-1.93, 8.21, 22.68], [-3.87, 6.85, 22.59], [-3.88, 5.1, 24.12], [-1.93, 9.42, 24.7], [-13.53, 13.25, 7.59], [-0.0, 1.22, 6.98], [-0.0, 0.0, 9.01], [1.93, 4.1, 9.1], [-13.52, 13.64, 11.04], [0.0, 1.34, 11.0], [0.0, 0.0, 12.95], [1.93, 4.1, 12.95], [1.93, 2.73, 14.88], [0.0, 1.37, 14.88], [0.0, 0.0, 16.81], [1.93, 4.1, 16.81], [1.93, 2.73, 18.74], [0.0, 1.37, 18.74], [-11.59, 16.38, 20.66], [1.93, 4.07, 20.69], [-13.52, 13.66, 22.68], [-0.01, 1.38, 22.6], [-11.6, 16.02, 24.15], [1.92, 3.95, 24.7], [-1.94, 2.33, 7.59], [-0.0, 6.69, 6.98], [-0.0, 5.47, 9.01], [-1.93, 4.1, 9.1], [-1.93, 2.72, 11.04], [0.0, 6.81, 11.0], [0.0, 5.46, 12.95], [-1.93, 4.1, 12.95], [-1.93, 2.73, 14.88], [0.0, 6.83, 14.88], [0.0, 5.46, 16.81], [-1.93, 4.1, 16.81], [-1.93, 2.73, 18.74], [0.0, 6.83, 18.74], [0.0, 5.45, 20.66], [-1.93, 4.08, 20.69], [-1.94, 2.75, 22.68], [-0.0, 6.84, 22.6], [-0.0, 5.09, 24.13], [-1.95, 3.98, 24.69], [-14.05, 12.52, 39.23], [-2.15, 2.06, 38.67], [-14.45, 10.76, 37.25], [0.1, 2.51, 37.05], [-12.2, 11.22, 35.65], [-0.29, 0.75, 35.07], [-12.74, 9.54, 31.95], [1.14, 1.79, 31.41], [-12.34, 11.31, 29.98], [-1.12, 1.34, 29.82], [-14.6, 10.86, 28.38], [-0.65, 3.06, 27.83], [-8.9, 8.88, 39.23], [-12.45, 9.34, 38.67], [-9.3, 7.11, 37.25], [-10.2, 9.8, 37.05], [-7.05, 7.57, 35.65], [-10.6, 8.03, 35.07], [-7.61, 5.92, 31.93], [-9.17, 9.06, 31.36], [-7.18, 7.66, 29.93], [-11.43, 8.61, 29.77], [-9.44, 7.2, 28.32], [-11.05, 10.4, 27.81], [-3.75, 5.24, 39.23], [-7.3, 5.7, 38.67], [-4.15, 3.47, 37.25], [-5.05, 6.16, 37.05], [-1.9, 3.93, 35.65], [-5.45, 4.39, 35.07], [-2.46, 2.29, 31.97], [-4.01, 5.44, 31.37], [-2.02, 4.03, 29.96], [-6.26, 4.98, 29.78], [-4.27, 3.57, 28.36], [-5.84, 6.72, 27.77], [-12.12, 15.26, 39.23], [-0.22, 4.79, 38.67], [-12.52, 13.49, 37.25], [2.03, 5.25, 37.05], [-10.27, 13.95, 35.65], [1.64, 3.48, 35.07], [-10.82, 12.29, 31.96], [3.08, 4.51, 31.39], [-10.39, 14.03, 29.96], [0.82, 4.07, 29.81], [-12.65, 13.59, 28.37], [1.22, 5.84, 27.82], [-6.97, 11.61, 39.23], [-10.52, 12.07, 38.67], [-7.37, 9.85, 37.25], [-8.27, 12.53, 37.05], [-5.12, 10.31, 35.65], [-8.66, 10.76, 35.07], [-5.68, 8.65, 31.93], [-7.23, 11.8, 31.37], [-5.25, 10.4, 29.94], [-9.5, 11.34, 29.79], [-7.52, 9.95, 28.35], [-9.06, 13.07, 27.79], [-1.82, 7.97, 39.23], [-5.37, 8.43, 38.67], [-2.22, 6.2, 37.25], [-3.12, 8.89, 37.05], [0.03, 6.66, 35.65], [-3.51, 7.12, 35.07], [-0.53, 5.01, 31.96], [-2.09, 8.17, 31.37], [-0.09, 6.76, 29.98], [-4.35, 7.71, 29.77], [-2.34, 6.3, 28.35], [-3.91, 9.46, 27.8]], "largest_force_eV_per_A": 0.053}, "notes_on_the_results": {"warnings": ["MoTe₂ has few states at its Fermi level, which its faces, strain or doping can therefore move, and it's calculated without spin–orbit coupling."]}, "run_times": ["structure search with the learned potential PET-MAD and D3 (192 atoms): 599 s on 16 vCPUs (AMD EPYC).", "r²SCAN+rVV10 potentials and edges of a bulk crystal in our DFT code (2 atoms): 12 s on 16 vCPUs (AMD EPYC).", "HSE06 band edges of a bulk crystal in our DFT code (2 atoms): 4 s on 16 vCPUs (AMD EPYC).", "r²SCAN+rVV10 relaxation of a slab in our DFT code, 5 runs (72 to 192 atoms): 133 to 1,687 s each on 16 vCPUs (AMD EPYC, Intel Xeon).", "r²SCAN+rVV10 single point of a slab in our DFT code, 2 runs (192 atoms): 543 to 842 s each on 60 vCPUs (Intel Xeon).", "r²SCAN+rVV10 single point of a slab in our DFT code, 3 runs (72 to 120 atoms): 231 to 253 s each on 16 vCPUs (Intel Xeon)."]}